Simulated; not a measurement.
{"property": "local vibrational modes of a defect", "host": "monoclinic HfO₂", "formula": "HfO2", "defect": "Al on a site of Hf paired with N on a site of O", "symbol": "Al_Hf–N_O", "charge": "+3", "space_group_of_the_host": "P2_1/c", "series": ["Local modes of N on a site of O paired with another defect, in monoclinic HfO₂", "Local modes of Al_Hf–N_O in monoclinic HfO₂, by charge", "Local modes of Al_Hf–N_O(+3) across hosts"], "method": "Every value is calculated by DFT, and not measured, in the plane-wave PAW program VASP 6.6.1, and is in the meta-GGA r²SCAN unless it's under another method's name. The cell has 96 sites, on the lattice of r²SCAN in our DFT code, with one mean-value k-point, a cutoff of 500 eV and the PAW files Al, Hf_sv_GW, N_GW_new and O_GW_new. Its charge has a uniform background, and its forces no correction for that. Each run began with a rough one in PBEsol, from neutral atoms, whose mismatch in charge can set off a BRMIX warning there. The form and spin that it starts from were the lowest at this charge in HSE06, in a search of many sites, shapes and spins in our DFT code, on an earlier build, in which this charge is stable for some Fermi levels. That leaves out states whose carrier spreads into the host's bands. Such a search misses a lower form in about 4% of cases. r²SCAN relaxed that start, and moved each light atom (N#2 and Al#1) by ±0.02 Å along three axes. The other force constants began as the perfect supercell's in r²SCAN, with guessed springs for new bonds. Those that a local mode needs were then calculated, by further moves along it, until at least 95% of it lay along calculated moves. That analysis is by our own code. To compare methods, the screened hybrid HSE06 and the GGAs PBEsol and RPBE were each set to relax the defect in that cell, and to move it there along the highest of those modes, up to three (only the highest of a degenerate set), allowing for a small change in their shape. All keep that one lattice. Each method's own would change its values. There is no dispersion term, spin–orbit coupling, temperature or zero-point expansion of the lattice.", "lab_check": "For modes of heavier atoms, r²SCAN passed a check against 45 measured lines in semiconductors, with none in an oxide. It found no mode for one. Its harmonic values of the rest were 2.0% off on average and 9% at worst, and its changes between defects in one host were 8% off, with the right sign in 269 of the 270 that were over 3%. HSE06 was about 2% off, and PBEsol and RPBE 3 to 4% too low. Over both H and heavier atoms, 45 isotope shifts were 4.6% off. Most of the measured lines were read in abstracts, reviews and tables, and no mode in a gap of the host's bands was among them.", "known_error": "In 95 defects in oxides, nitrides and other crystals with wide gaps, a cell of about twice this size changed local modes by 0.5% on average and 2.6% at most, but for one that relaxed otherwise. A 2×2×2 k-mesh changed those of about 120 defects by 0.2% on average and 3% at most. Harder PAW files at 950 eV changed 115 defects' modes by 0.5% on average and 7% at most. Moving every atom changed three defects' by at most 0.2%. A mode near a band's edge can count as local in one cell and not in another, and one can be missed if it's weakly localised, above all in a gap, or if it lies mostly on a displaced neighbour. Under 1,000 cm⁻¹ HSE06's values, which come from its forces, are now and then rough. ", "definitions": "A local mode here lies outside the perfect crystal's phonon bands (over 1% above their top, or in a gap and 2.5% clear of them), and has at least 30% of its kinetic energy on the light atoms and their neighbours. The defect's other atoms may have modes of their own, which are given apart, and only where they were calculated and lie over 2% above the bands. The point group is that of the atoms within about 3 Å of the defect, to 0.05 Å. Modes that it makes degenerate are given as one, at their mean, since the cell's shape and its k-points can split them, and can lower the point group too. Wavenumbers are harmonic unless they're called anharmonic, and are for each element's commonest isotope. Whether a mode shows in infrared absorption or Raman scattering isn't calculated. A light atom's force constants and own wavenumbers are with every other atom held, along its three principal axes, and aren't lines of a spectrum. Its quartiles are those of the wavenumbers among which its kinetic energy along that axis is shared once all atoms move. Inside the host's bands these are rough, since they rest mostly on the perfect crystal's force constants, and are no sharp lines. A small v is a vacancy.", "structure_in_r²SCAN": {"shape": "One Al lies 0.93 Å from a 7-fold site of Hf, with 4 O at 1.81 to 1.88 Å and 1 N at 1.92 Å. One N lies between the sites, with 2 O at 1.30 to 1.37 Å, 1 Al at 1.92 Å and 1 Hf at 2.82 Å. A 3-fold site of O is empty, 2.80 Å from the Al and 1.80 Å from the N. Those two atoms are 1.92 Å apart.", "point_group": "C1", "atoms_Å": {"Al#1": "0.000 0.000 0.000", "N#2": "1.752 0.677 0.399", "O#3": "2.200 1.569 -0.441", "O#4": "1.893 1.046 1.712", "O#5": "0.108 -1.285 -1.272", "O#6": "-0.687 1.280 1.147", "O#7": "-0.179 -1.320 1.308", "O#8": "-0.265 1.186 -1.440", "Hf#9": "3.490 -0.207 2.439"}, "largest_force_left_eV/Å": 0.008}, "electrons_in_r²SCAN": {"net_spin_μB": 1, "moments_in_the_atoms'_spheres_μB": {"N#2": 0.44, "O#3": 0.21, "O#4": 0.09}, "least_gap_within_one_spin_at_the_k_point_eV": 2.15, "energies_of_other_net_spins_above_it_unrelaxed_eV": {"3 μB": 4.85}}, "top_of_the_host's_phonon_bands_in_r²SCAN": "820 cm⁻¹, from the force constants of a perfect cell of 144 sites. Those lack the long-range field of the longest longitudinal optical waves, which may lie higher, or in a gap. Without that field a gap among the optical bands can also close, and a mode in it then isn't listed.", "local_modes": [{"r²SCAN_wavenumber_cm⁻¹": 1252, "degeneracy": 1, "lies": "53% above the host's phonon bands", "motion": "It mainly stretches O#3–N#2.", "shares_of_its_kinetic_energy": {"N#2": 0.56, "O#3": 0.37, "O#4": 0.05}, "moves_for_a_longest_of_1": {"Al#1": "0.07 0.02 0.03", "N#2": "-0.54 -0.83 0.15", "O#3": "0.34 0.57 -0.37", "O#4": "0.07 0.15 0.23"}, "changes_of_bonds_with_those_moves": {"N#2–O#3": 1.6, "N#2–O#4": 0.4, "Al#1–N#2": -0.83}, "isotopes_in_r²SCAN": [{"change": "¹⁵N in place of ¹⁴N at N#2", "wavenumber_cm⁻¹": 1228, "shift_cm⁻¹": -23.6}, {"change": "¹⁸O in place of ¹⁶O at O#3", "wavenumber_cm⁻¹": 1226, "shift_cm⁻¹": -25.7}], "by_method_cm⁻¹": {"r²SCAN": 1252, "HSE06": 1330, "PBEsol": 1225, "RPBE": 1209}, "methods'_range_as_%_of_their_mean": 9.6}, {"r²SCAN_wavenumber_cm⁻¹": 973, "degeneracy": 1, "lies": "19% above the host's phonon bands", "motion": "N#2 moves to and fro between O#3 and O#4, lengthening one distance as it shortens the other: an asymmetric stretch.", "shares_of_its_kinetic_energy": {"N#2": 0.62, "O#4": 0.26, "O#3": 0.08}, "moves_for_a_longest_of_1": {"Al#1": "0.07 0.03 -0.02", "N#2": "-0.17 -0.13 -0.98", "O#3": "-0.06 -0.14 0.30", "O#4": "0.10 0.27 0.53"}, "changes_of_bonds_with_those_moves": {"N#2–O#3": -0.79, "N#2–O#4": 1.58, "Al#1–N#2": -0.48, "N#2–Hf#9": 0.78}, "isotopes_in_r²SCAN": [{"change": "¹⁵N in place of ¹⁴N at N#2", "wavenumber_cm⁻¹": 953, "shift_cm⁻¹": -20.1}, {"change": "¹⁸O in place of ¹⁶O at O#4", "wavenumber_cm⁻¹": 959, "shift_cm⁻¹": -13.9}], "by_method_cm⁻¹": {"r²SCAN": 973, "HSE06": 1078, "PBEsol": 980, "RPBE": 938}, "methods'_range_as_%_of_their_mean": 14.1}], "light_atoms_in_r²SCAN": [{"atom": "N#2", "neighbours_Å": {"O#3": 1.305, "O#4": 1.37, "Al#1": 1.921, "Hf#9": 2.822}, "principal_axes": [{"axis": "0.59 0.81 -0.07", "force_constant_eV/Å²": 51.4, "own_wavenumber_cm⁻¹": 999, "quartiles_cm⁻¹": [600, 1250, 1250]}, {"axis": "-0.10 -0.02 -0.99", "force_constant_eV/Å²": 32.2, "own_wavenumber_cm⁻¹": 791, "quartiles_cm⁻¹": [290, 970, 970]}, {"axis": "0.80 -0.59 -0.07", "force_constant_eV/Å²": 8.63, "own_wavenumber_cm⁻¹": 409, "quartiles_cm⁻¹": [290, 410, 450]}]}, {"atom": "Al#1", "neighbours_Å": {"O#5": 1.811, "O#6": 1.851, "O#7": 1.867, "O#8": 1.885, "N#2": 1.921}, "principal_axes": [{"axis": "0.14 0.79 0.60", "force_constant_eV/Å²": 29.3, "own_wavenumber_cm⁻¹": 543, "quartiles_cm⁻¹": [400, 510, 660]}, {"axis": "0.28 0.55 -0.78", "force_constant_eV/Å²": 21.5, "own_wavenumber_cm⁻¹": 465, "quartiles_cm⁻¹": [370, 440, 510]}, {"axis": "0.95 -0.28 0.15", "force_constant_eV/Å²": 15.7, "own_wavenumber_cm⁻¹": 398, "quartiles_cm⁻¹": [210, 370, 460]}]}], "bonds_by_method_Å": {"N#2–O#3": {"r²SCAN": 1.305, "HSE06": 1.292, "PBEsol": 1.307, "RPBE": 1.314}, "mean from Al#1 to O#5, O#6 and O#7": {"r²SCAN": 1.843, "HSE06": 1.844, "PBEsol": 1.853, "RPBE": 1.851}}, "host_crystal": {"primitive_cell_Å": ["5.1136 0.0000 -0.0068", "0.0000 5.1816 0.0000", "-0.8647 0.0000 5.2237"], "supercell_matrices": {"96 sites": [[0, 0, -2], [2, 0, 1], [-1, -2, 0]]}}, "run_times": ["r²SCAN relaxation, force constants and local modes, in VASP, in the small cell (96 atoms): 3,822 s on 32 vCPUs (AMD EPYC).", "HSE06 relaxation and displacements, in VASP, in the small cell (96 atoms): 13,810 s on 32 vCPUs (AMD EPYC).", "PBEsol relaxation and displacements, in VASP, in the small cell (96 atoms): 1,510 s on 32 vCPUs (AMD EPYC).", "RPBE relaxation and displacements, in VASP, in the small cell (96 atoms): 1,266 s on 32 vCPUs (Intel Xeon).", "r²SCAN single point at another spin, in VASP, in the small cell (96 atoms): 227 s on 32 vCPUs (AMD EPYC)."]}